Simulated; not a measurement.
{"property": "energy of slip along a plane", "host": "InAs", "host_structure": "zinc-blende", "slip": "slip by 1/6[1 1 -2] on (1 1 1), in the glide set", "condition": "+2% of biaxial strain", "series": ["The slip by 1/6[1 1 -2] on (1 1 1), in the glide set in zinc-blende InAs, by biaxial strain"], "definition": "It's the generalised stacking-fault energy: the excess over the perfect crystal, for each unit of area, as the crystal above a plane slips on that below. Its highest value is the unstable fault energy, and isn't a dislocation's Peierls barrier. On the straight path the atoms and the cell relax only along the normal. No atom relaxes along the vector, and the plane keeps its smallest cell, so a lower route may exist. The strain lies in the fault's plane, and the crystal is free along the normal.", "method": "r²SCAN, with plane waves and PAW, in a leaning periodic cell of 12 atoms with no vacuum, and one slip plane in its 21 Å. The learned potential PET-MAD mapped 99 shifts, up to 0.9 Å to either side of the straight path, in the unstrained neutral crystal. It found no route over 4% lower, and r²SCAN's top fell by under 2% when it was shaken and freed sideways. The plane waves faded out smoothly about a cutoff of 390 eV, with Gaussian smearing of 0.05 eV, and energies are taken to zero width. It was relaxed on 6×6×1 k-points, and its energy is on 11×11×1. The DFT code's search for lower electronic states ran on each final structure, and included magnetic ones. HSE06, PBEsol and LDA repeated the highest points and the end as single points on r²SCAN's structures, at 300, 300 and 300 eV. The structures were scaled by 0.996 for PBEsol and 0.986 for LDA, which brings the pure host to that functional's own volume. HSE06 took the coarser mesh, and its energies add r²SCAN's change from that to the finer one. There is no spin–orbit coupling, and no vibration or temperature. Neighbours are listed out to 3.23 Å, or to 1.22 times the nearest one's distance if that is more.", "known_errors": "The energy of slip hasn't been checked against measurements. Cells half as long again moved six curves' tops by 0.3% on average. A search on a wider grid, with about four times the points, found no lower unbroken path for any of 20 curves drawn at random. The effect of strain or of carriers hasn't been checked against measurements.", "doubts": ["Some of these results are doubtful; see the notes after them."], "geometry_r2SCAN": {"vector_in_the_printed_cells_ang": [2.203, 1.272, 0.0], "its_length_ang": 2.544, "gap_between_the_atomic_planes_ang": 0.837}, "straight_path": {"highest_energy_mJ_per_m2": {"r2SCAN": 965, "HSE06": 976, "PBEsol": 957, "LDA": 1016}, "agreement": "The methods agree on the sign. They span 59, or 6% of their mean size.", "its_share_of_the_vector": 0.5, "steepest_slope_r2SCAN_GPa": 12.22, "curve_r2SCAN": {"share_of_the_vector": [0.1, 0.2, 0.3, 0.4, 0.5, 0.6, 0.7, 0.8, 0.9, 1.0], "energy_mJ_per_m2": [154, 453, 726, 903, 965, 912, 744, 478, 186, 40.0], "restoring_stress_GPa": [10.41, 12.03, 9.06, 4.65, 0.2, -4.3, -8.73, -11.73, -10.18, 0.0], "expansion_along_the_normal_ang": [0.04, 0.13, 0.22, 0.28, 0.31, 0.28, 0.22, 0.15, 0.07, 0.03], "gap_on_the_mesh_eV": [0.77, 0.38, 0.13, 0.03, 0.02, 0.07, 0.18, 0.39, 0.73, 0.85], "shortest_distance_across_the_plane_ang": ["As–In 2.59", "As–In 2.54", "As–In 2.52", "As–In 2.52", "As–In 2.52", "As–In 2.52", "As–In 2.52", "As–In 2.54", "As–In 2.59", "As–In 2.68"]}, "at_the_highest_point_r2SCAN": {"on_the_coarser_mesh_mJ_per_m2": 962, "nearest_inequivalent_atoms": [{"element": "As", "height_ang": -4.06, "neighbours_ang": "1 In at 2.647, 3 In at 2.678", "bader_charge_e": -0.82}, {"element": "In", "height_ang": -3.23, "neighbours_ang": "1 As at 2.618, 3 As at 2.678", "bader_charge_e": 0.87}, {"element": "As", "height_ang": -0.61, "neighbours_ang": "2 In at 2.518, 1 In at 2.618", "bader_charge_e": -0.87}, {"element": "In", "height_ang": 0.61, "neighbours_ang": "2 As at 2.518, 1 As at 2.621", "bader_charge_e": 0.82}, {"element": "As", "height_ang": 3.23, "neighbours_ang": "1 In at 2.621, 3 In at 2.676", "bader_charge_e": -0.83}, {"element": "In", "height_ang": 4.06, "neighbours_ang": "1 As at 2.642, 3 As at 2.676", "bader_charge_e": 0.84}], "cell_ang": [[4.406, 0.0, 0.0], [2.203, 3.816, 0.0], [1.102, 0.636, 21.23]], "atoms_ang": ["In 2.203 1.272 0.323", "As 2.203 1.272 2.968", "In 4.406 2.544 3.811", "As 4.406 2.544 6.458", "In 6.609 3.816 7.294", "As 6.609 3.816 9.913", "In 3.305 1.908 11.132", "As 3.305 1.908 13.752", "In 5.508 3.180 14.582", "As 5.508 3.180 17.225", "In 1.102 0.636 18.069", "As 1.102 0.636 20.711"]}}, "energy_at_the_straight_path's_end_mJ_per_m2": {"r2SCAN": 40.0, "PBEsol": 41.3, "LDA": 45.8}, "perfect_crystal_r2SCAN": {"space_group": "F-43m (216)", "unstrained_cell_to_which_the_indices_refer": {"a_ang": 6.109, "b_ang": 6.109, "c_ang": 6.109, "alpha": 90.0, "beta": 90.0, "gamma": 90.0}, "bulk_modulus_at_fixed_shape_and_sites_GPa": 57, "unstrained_gap_eV": 0.09, "stress_xx_yy_zz_GPa_tension_positive": [2.3, 2.3, 0.0], "atoms": [{"element": "In", "neighbours_ang": "1 As at 2.650, 3 As at 2.678", "bader_charge_e": 0.84}, {"element": "As", "neighbours_ang": "1 In at 2.650, 3 In at 2.678", "bader_charge_e": -0.84}]}, "notes_on_the_results": {"doubts": ["In HSE06 the DFT code warned of gap_may_close. That is a numerical caution on a cell with little or no gap, and not a finding."]}, "run_times": ["r²SCAN relaxation of the perfect crystal, in the DFT code (2 atoms): 10 s on 8 vCPUs (AMD EPYC).", "a search of paths of slip on the learned potential PET-MAD (8 atoms): 16 s on 16 vCPUs (AMD EPYC).", "r²SCAN single points of the perfect crystal, in the DFT code (12 atoms): 44 s on 8 vCPUs (Intel Xeon).", "r²SCAN relaxations and single points along a slip, in the DFT code, 2 runs (12 atoms): 107 to 929 s each on 16 vCPUs (Intel Xeon).", "HSE06 single points on r²SCAN's structures, in the DFT code (12 atoms): 98 s on 16 vCPUs (AMD EPYC).", "PBEsol search for the perfect crystal's volume, in the DFT code (2 atoms): 4 s on 8 vCPUs (AMD EPYC).", "PBEsol single points on r²SCAN's structures, in the DFT code (12 atoms): 77 s on 16 vCPUs (AMD EPYC).", "LDA search for the perfect crystal's volume, in the DFT code (2 atoms): 4 s on 8 vCPUs (AMD EPYC).", "LDA single points on r²SCAN's structures, in the DFT code (12 atoms): 49 s on 16 vCPUs (Intel Xeon 6975P-C)."]}